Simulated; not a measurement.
{"series": "Wet etching by HF₂⁻, with 3 further water molecules: Si–SiH₃, with SiH₃ or OSiH₃ on the centre", "what_changes": "the number of OSiH₃ groups on the centre", "about": "These values are gathered from the members' own records, and the series may have further members that aren't given here. A pair of members is compared in the methods that have both. The methods disagree on it if two put it in opposite orders, each by more than any stated margin, and it's otherwise too close to tell if one is within that margin. Signs are counted likewise. A percentage is null where the mean size is within the margin. Agreement between methods doesn't show that they're right.", "quantities": [{"quantity": "the free-energy barrier at 25 °C, in kJ/mol, as the largest rise from the separate reactants, their complex or an intermediate", "methods_and_checks": ["Each cluster is a free molecule, whose name gives the bond that breaks after a dash, or as atoms 1 and 2 of its SMILES, and one step's rate isn't a film's etch rate. The functionals' values are def2-TZVPD single points by PySCF 2.15.1, in SMD water unless another continuum is named, on B3LYP-D4's structures, which a learned potential proposed, and with B3LYP-D4's vibrations. Any CCSD(T) is Psi4 1.11's DLPNO, with MP2's correction to the basis limit and ωB97M-V's solvation. The separate reactants are the cluster alone, and the etchant with its waters, each at 1 mol/L but for water, which is pure. Every method's barrier is along the path whose top is the lowest found by ωB97M-V, though it may start from a minimum beside that path, and every method's highest free energy is on that same path, which needn't be the lowest by the other methods. These calculations missed their check against measurements. ωB97M-V's barriers are 13 kJ/mol (17%) off on average for molecules in water, and order 49 of 53 clearly different pairs rightly, but its differences are about as far off as the measured ones are large. Against films' etch rates it's 27 kJ/mol (30%) off for Si, Ge and their compounds, and 44 (54%) too low for metals' oxides. It orders only 24 of 35 clear pairs of films rightly, and wrongly makes nitride faster than silica in dilute HF, and Ge slower than Si in H₂O₂."], "members": [{"member": "Si(SiH₃)₃–SiH₃", "note": "Associative.", "ωB97M-V": 139.7, "PBE0-D3(BJ)": 151.3, "r²SCAN-D4": 143.1, "LC-ωPBE-D3(BJ)": 161.3, "ωB97M-V in C-PCM": 141.4}, {"member": "Si(OSiH₃)(SiH₃)₂–SiH₃", "note": "Associative.", "ωB97M-V": 84.0, "PBE0-D3(BJ)": 94.4, "r²SCAN-D4": 85.9, "LC-ωPBE-D3(BJ)": 107.5, "ωB97M-V in C-PCM": 82.6}, {"member": "Si(OSiH₃)₂(SiH₃)–SiH₃", "note": "Associative. Its record lists a doubt.", "ωB97M-V": 66.4, "PBE0-D3(BJ)": 73.4, "r²SCAN-D4": 65.1, "LC-ωPBE-D3(BJ)": 88.5, "ωB97M-V in C-PCM": 65.0}, {"member": "Si(OSiH₃)₃–SiH₃", "note": "Associative. Its record lists a doubt.", "ωB97M-V": 85.7, "PBE0-D3(BJ)": 89.3, "r²SCAN-D4": 83.0, "LC-ωPBE-D3(BJ)": 106.3, "ωB97M-V in C-PCM": 86.3}], "agreement": {"margin": 4.0, "all methods": {"on_each_member's_sign": {"agree": 4, "disagree": 0}, "on_each_pair's_order": {"agree": 5, "disagree": 0, "too_close_to_tell": 1}}, "PBE0-D3(BJ) against ωB97M-V": {"on_each_member's_sign": {"agree": 4, "disagree": 0}, "on_each_pair's_order": {"agree": 5, "disagree": 0, "too_close_to_tell": 1}, "mean_difference": 8.15, "mean_absolute_difference_as_percent_of_the_mean_size": 8.7, "mean_absolute_difference_in_changes_between_members_as_percent_of_their_mean_size": 12.4}, "r²SCAN-D4 against ωB97M-V": {"on_each_member's_sign": {"agree": 4, "disagree": 0}, "on_each_pair's_order": {"agree": 5, "disagree": 0, "too_close_to_tell": 1}, "mean_difference": 0.325, "mean_absolute_difference_as_percent_of_the_mean_size": 2.5, "mean_absolute_difference_in_changes_between_members_as_percent_of_their_mean_size": 9.7}, "LC-ωPBE-D3(BJ) against ωB97M-V": {"on_each_member's_sign": {"agree": 4, "disagree": 0}, "on_each_pair's_order": {"agree": 5, "disagree": 0, "too_close_to_tell": 1}, "mean_difference": 22.0, "mean_absolute_difference_as_percent_of_the_mean_size": 23.4, "mean_absolute_difference_in_changes_between_members_as_percent_of_their_mean_size": 4.2}, "ωB97M-V in C-PCM against ωB97M-V": {"on_each_member's_sign": {"agree": 4, "disagree": 0}, "on_each_pair's_order": {"agree": 5, "disagree": 0, "too_close_to_tell": 1}, "mean_difference": -0.125, "mean_absolute_difference_as_percent_of_the_mean_size": 1.4, "mean_absolute_difference_in_changes_between_members_as_percent_of_their_mean_size": 5.1}}}, {"quantity": "the path's highest free energy above the separate reactants at 25 °C, in kJ/mol", "methods_and_checks": ["Each cluster is a free molecule, whose name gives the bond that breaks after a dash, or as atoms 1 and 2 of its SMILES, and one step's rate isn't a film's etch rate. The functionals' values are def2-TZVPD single points by PySCF 2.15.1, in SMD water unless another continuum is named, on B3LYP-D4's structures, which a learned potential proposed, and with B3LYP-D4's vibrations. Any CCSD(T) is Psi4 1.11's DLPNO, with MP2's correction to the basis limit and ωB97M-V's solvation. The separate reactants are the cluster alone, and the etchant with its waters, each at 1 mol/L but for water, which is pure. Every method's barrier is along the path whose top is the lowest found by ωB97M-V, though it may start from a minimum beside that path, and every method's highest free energy is on that same path, which needn't be the lowest by the other methods. These calculations missed their check against measurements. ωB97M-V's barriers are 13 kJ/mol (17%) off on average for molecules in water, and order 49 of 53 clearly different pairs rightly, but its differences are about as far off as the measured ones are large. Against films' etch rates it's 27 kJ/mol (30%) off for Si, Ge and their compounds, and 44 (54%) too low for metals' oxides. It orders only 24 of 35 clear pairs of films rightly, and wrongly makes nitride faster than silica in dilute HF, and Ge slower than Si in H₂O₂."], "members": [{"member": "Si(SiH₃)₃–SiH₃", "ωB97M-V": 139.7, "PBE0-D3(BJ)": 151.3, "r²SCAN-D4": 143.1, "LC-ωPBE-D3(BJ)": 161.3, "ωB97M-V in C-PCM": 141.4}, {"member": "Si(OSiH₃)(SiH₃)₂–SiH₃", "ωB97M-V": 84.0, "PBE0-D3(BJ)": 94.4, "r²SCAN-D4": 85.9, "LC-ωPBE-D3(BJ)": 107.5, "ωB97M-V in C-PCM": 82.6}, {"member": "Si(OSiH₃)₂(SiH₃)–SiH₃", "ωB97M-V": 66.4, "PBE0-D3(BJ)": 73.4, "r²SCAN-D4": 65.1, "LC-ωPBE-D3(BJ)": 88.5, "ωB97M-V in C-PCM": 65.0}, {"member": "Si(OSiH₃)₃–SiH₃", "ωB97M-V": 85.7, "PBE0-D3(BJ)": 89.3, "r²SCAN-D4": 83.0, "LC-ωPBE-D3(BJ)": 106.3, "ωB97M-V in C-PCM": 86.3}], "agreement": {"margin": 4.0, "all methods": {"on_each_member's_sign": {"agree": 4, "disagree": 0}, "on_each_pair's_order": {"agree": 5, "disagree": 0, "too_close_to_tell": 1}}, "PBE0-D3(BJ) against ωB97M-V": {"on_each_member's_sign": {"agree": 4, "disagree": 0}, "on_each_pair's_order": {"agree": 5, "disagree": 0, "too_close_to_tell": 1}, "mean_difference": 8.15, "mean_absolute_difference_as_percent_of_the_mean_size": 8.7, "mean_absolute_difference_in_changes_between_members_as_percent_of_their_mean_size": 12.4}, "r²SCAN-D4 against ωB97M-V": {"on_each_member's_sign": {"agree": 4, "disagree": 0}, "on_each_pair's_order": {"agree": 5, "disagree": 0, "too_close_to_tell": 1}, "mean_difference": 0.325, "mean_absolute_difference_as_percent_of_the_mean_size": 2.5, "mean_absolute_difference_in_changes_between_members_as_percent_of_their_mean_size": 9.7}, "LC-ωPBE-D3(BJ) against ωB97M-V": {"on_each_member's_sign": {"agree": 4, "disagree": 0}, "on_each_pair's_order": {"agree": 5, "disagree": 0, "too_close_to_tell": 1}, "mean_difference": 22.0, "mean_absolute_difference_as_percent_of_the_mean_size": 23.4, "mean_absolute_difference_in_changes_between_members_as_percent_of_their_mean_size": 4.2}, "ωB97M-V in C-PCM against ωB97M-V": {"on_each_member's_sign": {"agree": 4, "disagree": 0}, "on_each_pair's_order": {"agree": 5, "disagree": 0, "too_close_to_tell": 1}, "mean_difference": -0.125, "mean_absolute_difference_as_percent_of_the_mean_size": 1.4, "mean_absolute_difference_in_changes_between_members_as_percent_of_their_mean_size": 5.1}}}]}